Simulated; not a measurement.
{"formula": "Fr4Pa3O10", "space_group": "I4/mmm", "property": "plasma frequency and Fermi velocity", "method": {"name": "r²SCAN", "program": "The DFT code and BoltzTraP2 26.3.1", "known_error": "In our tests on 28 metals, its plasma frequencies missed the measured ones by 13% in the median and were mostly too high, most of all in the magnets Fe and FeSn, at 1.7 and 2.6 times the measured."}, "notes": ["BoltzTraP2 interpolated the bands from 456 irreducible k-points. The sums over the Fermi surface are at 300 K, without spin–orbit coupling. The plasma frequency is Drude's, unscreened. All electrons are taken to have one mean free path λ, which isn't calculated. Correlations that make electrons heavier are left out.", "In reality an actinide's 5f bands are much changed by spin–orbit coupling and by correlation, which are left out, so these figures are only a rough guide wherever those bands reach the Fermi level.", "The remaining notes are on the crystal's structure and ground state.", "Nearly all the compounds of Fr from which the hull is built are copies of like elements' compounds, so a missing competing phase is likelier than usual.", "Few compounds of Pa have been made, so a missing competing phase is likelier than usual."], "caution": "The crystal's structure or ground state is in some doubt; see the notes after the results.", "values": {"plasma_frequency_eV": 1.31, "rms_fermi_velocity_1e5_m_per_s": 1.82, "resistivity_times_mean_free_path_1e-16_ohm_m2": 54.2, "lowest_plasma_frequency_eV": 0.94, "highest_plasma_frequency_eV": 1.46, "resistivity_times_mean_free_path_along_best_axis_1e-16_ohm_m2": 44.2, "resistivity_times_mean_free_path_along_worst_axis_1e-16_ohm_m2": 99.3}, "structure": {"cell": {"a": 4.466, "c": 33.426}, "sites": [["Fr", "4e", 0, 0, 0.2923], ["Fr", "4e", 0, 0, 0.4325], ["Pa", "2a", 0, 0, 0], ["Pa", "4e", 0, 0, 0.1338], ["O", "4c", 0, 0.5, 0], ["O", "4e", 0, 0, 0.065], ["O", "4e", 0, 0, 0.1932], ["O", "8g", 0, 0.5, 0.1343]], "relaxed_in": "r²SCAN", "starting_structure": "a guess, made by putting other elements into another crystal's structure, with its cell estimated from like compounds, by learned potentials and a fit to DFT's volumes"}, "ground_state": {"method": "r²SCAN", "program": "dft", "energy_above_hull_meV_per_atom": 6, "magnetic_order": "none"}, "notes_on_the_results": {"notes": ["The plasma frequency is 1.46 eV in the ab plane and 0.94 along c, with a root mean square of 1.31. On their own k-mesh, these sums have 0.39 states per eV and atom at the Fermi level.", "The resistivity times λ is 44.2 × 10⁻¹⁶ Ω m² in the ab plane and 99.3 along c, with a harmonic mean of 54.2.", "The remaining notes are on the crystal's structure and ground state.", "r²SCAN puts the filled 5f levels of protactinium too high and the empty ones too low, which can close a gap. Such salts are usually insulators, so the real crystal may well have a gap.", "Spin–orbit coupling takes the ground state's density of states at the Fermi level from 0.37 to 0.23 per eV per atom."]}, "run_times": {"this_property": ["r²SCAN single point with band energies, 7 runs (17 atoms, 243 k-points): from 22 s (bands at 35 k-points) to 92 s (bands at 456 k-points) on 16 vCPUs (Intel Xeon), summing to 6.7 min.", "BoltzTraP2, band interpolation and Boltzmann transport, 4 runs (17 atoms, 8 bands): from 2 s (35 irreducible k-points) to 3 s (456 irreducible k-points) on 4 vCPUs (Intel Xeon), summing to 10 s.", "Together these used 1.8 vCPU-hours."]}}